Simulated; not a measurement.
{"property": "local vibrational modes of a defect", "host": "wurtzite GaN", "formula": "GaN", "defect": "B on a site of Ga paired with Ca on a site of Ga", "symbol": "B_Ga–Ca_Ga", "charge": "-1", "space_group_of_the_host": "P6_3mc", "series": ["Local modes of B on a site of Ga paired with another defect, in wurtzite GaN", "Local modes of B_Ga–Ca_Ga in wurtzite GaN, by charge", "Local modes of B_Ga–Ca_Ga(-1) across hosts"], "method": "Every value is calculated by DFT, and not measured, in the plane-wave PAW program VASP 6.6.1, and is in the meta-GGA r²SCAN unless it's under another method's name. The cell has 72 sites, on the lattice of r²SCAN in our DFT code, with one mean-value k-point, a cutoff of 500 eV and the PAW files B_GW, Ca_sv_GW, Ga_d_GW and N_GW_new. Its charge has a uniform background, and its forces no correction for that. Each run began with a rough one in PBEsol, from neutral atoms, whose mismatch in charge can set off a BRMIX warning there. The form and spin that it starts from were the lowest at this charge in HSE06, in a search of many sites, shapes and spins in our DFT code, on an earlier build, in which this charge is stable for some Fermi levels. That leaves out states whose carrier spreads into the host's bands. Such a search misses a lower form in about 4% of cases. r²SCAN relaxed that start, and moved the light atom (B#1) by ±0.02 Å along three axes. The other force constants began as the perfect supercell's in r²SCAN, with guessed springs for new bonds. Those that a local mode needs were then calculated, by further moves along it, until at least 95% of it lay along calculated moves. That analysis is by our own code. To compare methods, the screened hybrid HSE06 and the GGAs PBEsol and RPBE were each set to relax the defect in that cell, and to move it there along the highest of those modes, up to three (only the highest of a degenerate set), allowing for a small change in their shape. All keep that one lattice. Each method's own would change its values. There is no dispersion term, spin–orbit coupling, temperature or zero-point expansion of the lattice.", "lab_check": "For modes of heavier atoms, r²SCAN passed a check against 45 measured lines in semiconductors, with none in an oxide. It found no mode for one. Its harmonic values of the rest were 2.0% off on average and 9% at worst, and its changes between defects in one host were 8% off, with the right sign in 269 of the 270 that were over 3%. HSE06 was about 2% off, and PBEsol and RPBE 3 to 4% too low. Over both H and heavier atoms, 45 isotope shifts were 4.6% off. Most of the measured lines were read in abstracts, reviews and tables, and no mode in a gap of the host's bands was among them.", "known_error": "In 95 defects in oxides, nitrides and other crystals with wide gaps, a cell of about twice this size changed local modes by 0.5% on average and 2.6% at most, but for one that relaxed otherwise. A 2×2×2 k-mesh changed those of about 120 defects by 0.2% on average and 3% at most. Harder PAW files at 950 eV changed 115 defects' modes by 0.5% on average and 7% at most. Moving every atom changed three defects' by at most 0.2%. A mode near a band's edge can count as local in one cell and not in another, and one can be missed if it's weakly localised, above all in a gap, or if it lies mostly on a displaced neighbour. Under 1,000 cm⁻¹ HSE06's values, which come from its forces, are now and then rough. ", "definitions": "A local mode here lies outside the perfect crystal's phonon bands (over 1% above their top, or in a gap and 2.5% clear of them), and has at least 30% of its kinetic energy on the light atoms and their neighbours. The defect's other atoms may have modes of their own, which are given apart, and only where they were calculated and lie over 2% above the bands. The point group is that of the atoms within about 3 Å of the defect, to 0.05 Å. Modes that it makes degenerate are given as one, at their mean, since the cell's shape and its k-points can split them, and can lower the point group too. Wavenumbers are harmonic unless they're called anharmonic, and are for each element's commonest isotope. Whether a mode shows in infrared absorption or Raman scattering isn't calculated. A light atom's force constants and own wavenumbers are with every other atom held, along its three principal axes, and aren't lines of a spectrum. Its quartiles are those of the wavenumbers among which its kinetic energy along that axis is shared once all atoms move. Inside the host's bands these are rough, since they rest mostly on the perfect crystal's force constants, and are no sharp lines. A small v is a vacancy.", "notes": ["In the search r²SCAN preferred a somewhat different structure, so in r²SCAN this one may be metastable.", "RPBE has no values, as by our test it relaxed to another structure, or put the unpaired electrons elsewhere."], "structure_in_r²SCAN": {"shape": "One B lies 0.56 Å from a 4-fold site of Ga, with 3 N at 1.46 to 1.56 Å. One Ca lies 0.32 Å from a 4-fold site of Ga, with 5 N at 2.22 to 2.89 Å. Those two atoms are 3.13 Å apart.", "point_group": "Cs", "atoms_Å": {"B#1": "0.000 0.000 0.000", "N#2": "0.005 0.088 1.454", "N#3": "-1.355 -0.352 -0.678", "N#4": "1.350 -0.368 -0.683", "Ca#5": "-0.008 2.233 2.189", "N#6": "-0.005 2.427 -0.695", "N#7": "1.817 3.412 1.747", "N#8": "-1.831 3.413 1.749"}, "largest_force_left_eV/Å": 0.007}, "electrons_in_r²SCAN": {"net_spin_μB": 0, "least_gap_within_one_spin_at_the_k_point_eV": 3.27, "energies_of_other_net_spins_above_it_unrelaxed_eV": {"2 μB": 3.3}}, "top_of_the_host's_phonon_bands_in_r²SCAN": "742 cm⁻¹, from the force constants of a perfect cell of 156 sites. Those lack the long-range field of the longest longitudinal optical waves, which may lie higher, or in a gap. Without that field a gap among the optical bands can also close, and a mode in it then isn't listed.", "local_modes": [{"r²SCAN_wavenumber_cm⁻¹": 1083, "degeneracy": 1, "lies": "46% above the host's phonon bands", "motion": "It mainly stretches N#2–B#1.", "shares_of_its_kinetic_energy": {"B#1": 0.61, "N#2": 0.35}, "moves_for_a_longest_of_1": {"B#1": "0.00 -0.15 -0.99", "N#2": "0.00 0.02 0.67", "N#3": "-0.01 0.01 0.10", "N#4": "0.01 0.01 0.10"}, "changes_of_bonds_with_those_moves": {"B#1–N#2": 1.67, "B#1–N#3": -0.51, "B#1–N#4": -0.51}, "direction_of_B#1's_move": "8° from the c axis", "isotopes_in_r²SCAN": [{"change": "¹⁰B in place of ¹¹B at B#1", "wavenumber_cm⁻¹": 1116, "shift_cm⁻¹": 33.1}, {"change": "¹⁵N in place of ¹⁴N at N#2", "wavenumber_cm⁻¹": 1071, "shift_cm⁻¹": -12.4}], "by_method_cm⁻¹": {"r²SCAN": 1083, "HSE06": 1100, "PBEsol": 1053}, "methods'_range_as_%_of_their_mean": 4.3}, {"r²SCAN_wavenumber_cm⁻¹": 887, "degeneracy": 1, "lies": "20% above the host's phonon bands", "shares_of_its_kinetic_energy": {"B#1": 0.65, "N#3": 0.11, "N#4": 0.11, "N#2": 0.06}, "moves_for_a_longest_of_1": {"B#1": "1.00 0.00 0.00", "N#2": "-0.26 0.00 0.00", "N#3": "-0.35 -0.02 -0.11", "N#4": "-0.34 0.02 0.11", "N#6": "-0.07 0.00 0.00"}, "changes_of_bonds_with_those_moves": {"B#1–N#3": 1.23, "B#1–N#4": -1.22}, "direction_of_B#1's_move": "90° from the c axis", "isotopes_in_r²SCAN": [{"change": "¹⁰B in place of ¹¹B at B#1", "wavenumber_cm⁻¹": 916, "shift_cm⁻¹": 28.5}], "by_method_cm⁻¹": {"r²SCAN": 887, "HSE06": 915, "PBEsol": 877}, "methods'_range_as_%_of_their_mean": 4.4}, {"r²SCAN_wavenumber_cm⁻¹": 816, "degeneracy": 1, "lies": "10% above the host's phonon bands", "motion": "It's mostly a motion of other atoms, with under a tenth of its kinetic energy on B#1.", "shares_of_its_kinetic_energy": {"N#4": 0.31, "N#3": 0.31, "N#2": 0.23, "B#1": 0.06}, "moves_for_a_longest_of_1": {"B#1": "0.00 0.06 0.50", "N#2": "0.00 0.13 0.84", "N#3": "-0.65 -0.08 -0.75", "N#4": "0.65 -0.10 -0.76", "Ca#5": "0.00 -0.06 -0.02", "N#6": "0.00 0.06 -0.09", "N#7": "0.02 0.10 0.06", "N#8": "-0.05 0.07 0.07"}, "changes_of_bonds_with_those_moves": {"B#1–N#2": 0.35, "B#1–N#3": 1.14, "B#1–N#4": 1.15}, "isotopes_in_r²SCAN": [{"change": "¹⁰B in place of ¹¹B at B#1", "wavenumber_cm⁻¹": 818, "shift_cm⁻¹": 2.3}], "by_method_cm⁻¹": {"r²SCAN": 816, "HSE06": 825, "PBEsol": 789}, "methods'_range_as_%_of_their_mean": 4.5}, {"r²SCAN_wavenumber_cm⁻¹": 756, "degeneracy": 1, "lies": "2% above the host's phonon bands, but so near them that the longest longitudinal optical waves, which the cell lacks, may reach it", "motion": "It's mostly a motion of other atoms, with under a tenth of its kinetic energy on B#1.", "shares_of_its_kinetic_energy": {"N#2": 0.32, "N#3": 0.14, "N#4": 0.13, "N#7": 0.12, "N#8": 0.08}, "moves_for_a_longest_of_1": {"N#2": "1.00 0.02 0.00", "N#3": "-0.27 -0.06 -0.59", "N#4": "-0.26 0.11 0.58", "N#6": "0.13 -0.01 -0.01", "N#7": "0.31 -0.53 0.00", "N#8": "0.26 0.42 0.00"}, "changes_of_bonds_with_those_moves": {"B#1–N#3": 0.53, "B#1–N#4": -0.52}, "isotopes_in_r²SCAN": [{"change": "¹⁵N in place of ¹⁴N at N#2", "wavenumber_cm⁻¹": 750, "shift_cm⁻¹": -6.1}]}, {"r²SCAN_wavenumber_cm⁻¹": 524, "degeneracy": 1, "lies": "in the gap between the host's phonon bands, from 342 to 538 cm⁻¹", "motion": "It's mostly a motion of other atoms, with under a tenth of its kinetic energy on B#1.", "shares_of_its_kinetic_energy": {"N#2": 0.48, "N#4": 0.12, "N#3": 0.11, "Ca#5": 0.07, "N#7": 0.02}, "moves_for_a_longest_of_1": {"B#1": "0.02 -0.08 0.01", "N#2": "0.05 1.00 -0.05", "N#3": "0.05 -0.46 0.10", "N#4": "-0.06 -0.50 0.04", "Ca#5": "-0.03 -0.22 -0.05", "N#6": "0.01 -0.07 -0.13", "N#7": "0.15 0.07 -0.14"}, "isotopes_in_r²SCAN": [{"change": "¹⁵N in place of ¹⁴N at N#2", "wavenumber_cm⁻¹": 515, "shift_cm⁻¹": -8.1}]}, {"r²SCAN_wavenumber_cm⁻¹": 461, "degeneracy": 1, "lies": "in the gap between the host's phonon bands, from 342 to 538 cm⁻¹", "shares_of_its_kinetic_energy": {"B#1": 0.24, "N#2": 0.23, "N#4": 0.14, "N#3": 0.14, "N#6": 0.02}, "moves_for_a_longest_of_1": {"B#1": "-0.01 0.37 -0.93", "N#2": "0.01 0.15 -0.86", "N#3": "-0.12 0.09 -0.66", "N#4": "0.09 0.07 -0.67", "Ca#5": "0.00 0.09 0.03", "N#6": "0.00 0.22 -0.18", "N#7": "0.05 0.03 -0.07", "N#8": "-0.06 0.04 -0.07"}, "direction_of_B#1's_move": "22° from the c axis", "isotopes_in_r²SCAN": [{"change": "¹⁰B in place of ¹¹B at B#1", "wavenumber_cm⁻¹": 466, "shift_cm⁻¹": 5.1}]}, {"r²SCAN_wavenumber_cm⁻¹": 450, "degeneracy": 1, "lies": "in the gap between the host's phonon bands, from 342 to 538 cm⁻¹", "shares_of_its_kinetic_energy": {"B#1": 0.22, "N#3": 0.14, "N#4": 0.13, "N#6": 0.13, "N#2": 0.12, "Ca#5": 0.08}, "moves_for_a_longest_of_1": {"B#1": "-0.04 0.98 0.19", "N#2": "-0.02 0.61 0.26", "N#3": "0.00 0.66 0.21", "N#4": "-0.07 0.64 0.22", "Ca#5": "0.00 -0.28 -0.14", "N#6": "0.01 0.64 -0.24", "N#7": "-0.06 -0.02 -0.01", "N#8": "0.06 -0.04 -0.01"}, "direction_of_B#1's_move": "79° from the c axis", "isotopes_in_r²SCAN": [{"change": "¹⁰B in place of ¹¹B at B#1", "wavenumber_cm⁻¹": 454, "shift_cm⁻¹": 4.6}]}, {"r²SCAN_wavenumber_cm⁻¹": 447, "degeneracy": 1, "lies": "in the gap between the host's phonon bands, from 342 to 538 cm⁻¹", "shares_of_its_kinetic_energy": {"N#4": 0.29, "N#3": 0.28, "B#1": 0.2, "N#2": 0.05}, "moves_for_a_longest_of_1": {"B#1": "0.92 0.04 -0.01", "N#2": "0.41 0.02 0.00", "N#3": "0.98 -0.02 -0.10", "N#4": "0.99 0.08 0.09", "N#6": "0.07 0.04 -0.02"}, "isotopes_in_r²SCAN": [{"change": "¹⁰B in place of ¹¹B at B#1", "wavenumber_cm⁻¹": 451, "shift_cm⁻¹": 3.9}]}], "modes_above_the_bands_on_the_defect's_other_atoms": [{"r²SCAN_wavenumber_cm⁻¹": 762, "atom_with_the_largest_share": "N (38%), 4.2 Å from the nearest light atom, with Ga at 1.88 Å, Ga at 1.88 Å, Ga at 1.91 Å and Ca at 2.22 Å"}], "light_atoms_in_r²SCAN": [{"atom": "B#1", "neighbours_Å": {"N#2": 1.456, "N#3": 1.556, "N#4": 1.557}, "principal_axes": [{"axis": "0.00 0.16 0.99", "force_constant_eV/Å²": 33.8, "own_wavenumber_cm⁻¹": 914, "quartiles_cm⁻¹": [460, 1080, 1080]}, {"axis": "1.00 0.00 0.00", "force_constant_eV/Å²": 24.0, "own_wavenumber_cm⁻¹": 770, "quartiles_cm⁻¹": [530, 890, 890]}, {"axis": "0.00 0.99 -0.16", "force_constant_eV/Å²": 11.2, "own_wavenumber_cm⁻¹": 525, "quartiles_cm⁻¹": [360, 450, 650]}]}], "bonds_by_method_Å": {"B#1–N#2": {"r²SCAN": 1.456, "HSE06": 1.457, "PBEsol": 1.47}}, "host_crystal": {"primitive_cell_Å": ["3.1839 0.0000 0.0000", "-1.5920 2.7574 0.0000", "0.0000 0.0000 5.1846"], "supercell_matrices": {"72 sites": [[-2, 1, 1], [2, -1, 1], [3, 3, 1]]}}, "run_times": ["r²SCAN relaxation, force constants and local modes, in VASP, in the small cell (72 atoms): 6,658 s on 16 vCPUs (AMD EPYC).", "HSE06 relaxation and displacements, in VASP, in the small cell (72 atoms): 2,428 s on 32 vCPUs (AMD EPYC).", "PBEsol relaxation and displacements, in VASP, in the small cell (72 atoms): 878 s on 16 vCPUs (AMD EPYC).", "RPBE relaxation and displacements, in VASP, in the small cell (72 atoms): 631 s on 16 vCPUs (AMD EPYC).", "r²SCAN single point at another spin, in VASP, in the small cell (72 atoms): 140 s on 16 vCPUs (AMD EPYC)."]}